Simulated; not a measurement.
{"formula": "Sr6ZnGa3", "space_group": "P2_1/m", "property": "plasma frequency and Fermi velocity", "method": {"name": "r²SCAN", "program": "The DFT code and BoltzTraP2 26.3.1", "known_error": "In our tests on 28 metals, its plasma frequencies missed the measured ones by 13% in the median and were mostly too high, most of all in the magnets Fe and FeSn, at 1.7 and 2.6 times the measured."}, "notes": ["BoltzTraP2 interpolated the bands from 1635 irreducible k-points. The sums over the Fermi surface are at 300 K, without spin–orbit coupling. The plasma frequency is Drude's, unscreened. All electrons are taken to have one mean free path λ, which isn't calculated. Correlations that make electrons heavier are left out."], "caution": "The crystal's structure or ground state is in some doubt; see the notes after the results.", "values": {"plasma_frequency_eV": 1.64, "rms_fermi_velocity_1e5_m_per_s": 1.93, "resistivity_times_mean_free_path_1e-16_ohm_m2": 42.8, "lowest_plasma_frequency_eV": 0.85, "highest_plasma_frequency_eV": 2.5, "resistivity_times_mean_free_path_along_best_axis_1e-16_ohm_m2": 21.0, "resistivity_times_mean_free_path_along_worst_axis_1e-16_ohm_m2": 101}, "structure": {"cell": {"a": 11.386, "b": 4.406, "c": 14.999, "beta": 107.5}, "sites": [["Sr", "2e", -0.005, 0.25, 0.3827], ["Sr", "2e", 0.2133, 0.25, 1.0182], ["Sr", "2e", 0.3933, 0.25, 0.3732], ["Sr", "2e", 0.3087, 0.25, 0.619], ["Sr", "2e", 0.5903, 0.25, 0.1354], ["Sr", "2e", 0.8881, 0.25, 0.7897], ["Zn", "2e", 0.5972, 0.25, 0.8041], ["Ga", "2e", 0.1766, 0.25, 0.7872], ["Ga", "2e", 0.7709, 0.25, 0.5468], ["Ga", "2e", 0.8894, 0.25, 0.1514]], "relaxed_in": "r²SCAN", "starting_structure": "a guess, made by putting other elements into a known structure and scaling its cell"}, "ground_state": {"method": "r²SCAN", "program": "dft", "energy_above_hull_meV_per_atom": 62, "magnetic_order": "none"}, "notes_on_the_results": {"notes": ["The plasma frequency is 2.50 eV along b, 1.06 at 8° from a and 0.85 at 8° from the normal to the ab plane, with a root mean square of 1.64. On their own k-mesh, these sums have 0.99 states per eV and atom at the Fermi level.", "The resistivity times λ is 21.0 × 10⁻¹⁶ Ω m² along b, 79.9 at 14° from the normal to the bc plane and 101 at 14° from c, with a harmonic mean of 42.8.", "The remaining notes are on the crystal's structure and ground state.", "The crystal's relaxation moved far from the starting structure."]}, "run_times": {"this_property": ["r²SCAN single point with band energies, 9 runs (20 atoms, 72 k-points): from 40 s (bands at 35 k-points) to 6.5 min (bands at 1,635 k-points) on 16 vCPUs, summing to 17 min.", "BoltzTraP2, band interpolation and Boltzmann transport, 5 runs (20 atoms, 12 bands): from 3 s (35 irreducible k-points) to 15 s (1,635 irreducible k-points) on 4 vCPUs (AMD EPYC), summing to 32 s.", "Together these used 4.5 vCPU-hours."]}}